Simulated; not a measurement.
{"formula": "YHfGe", "space_group": "I4/mmm", "property": "plasma frequency and Fermi velocity", "method": {"name": "r²SCAN", "program": "The DFT code and BoltzTraP2 26.3.1", "known_error": "In our tests on 28 metals, its plasma frequencies missed the measured ones by 13% in the median and were mostly too high, most of all in the magnets Fe and FeSn, at 1.7 and 2.6 times the measured."}, "notes": ["BoltzTraP2 interpolated the bands from 161 irreducible k-points. The sums over the Fermi surface are at 300 K, without spin–orbit coupling. The plasma frequency is Drude's, unscreened. All electrons are taken to have one mean free path λ, which isn't calculated. Correlations that make electrons heavier are left out.", "These are the figures of the magnetic order that is given, and can change much with that order.", "The remaining notes are on the crystal's structure and ground state.", "r²SCAN can give a metal moments that are too large, or that the real one lacks, and can choose the wrong order."], "caution": "The crystal's structure or ground state is in some doubt; see the notes after the results.", "structure": {"cell": {"a": 4.161, "c": 15.794}, "sites": [["Y", "4e", 0, 0, 0.1771], ["Hf", "4c", 0, 0.5, 0], ["Ge", "4e", 0, 0, 0.3736]], "relaxed_in": "r²SCAN", "starting_structure": "a guess, made by putting other elements into a structure that a learned potential had relaxed, and scaling its cell"}, "values": {"plasma_frequency_eV": 3.35, "rms_fermi_velocity_1e5_m_per_s": 3.92, "resistivity_times_mean_free_path_1e-16_ohm_m2": 18.4, "lowest_plasma_frequency_eV": 2.62, "highest_plasma_frequency_eV": 3.66, "resistivity_times_mean_free_path_along_best_axis_1e-16_ohm_m2": 15.5, "resistivity_times_mean_free_path_along_worst_axis_1e-16_ohm_m2": 29.6, "spin_polarisation_of_current_percent": 37}, "ground_state": {"method": "r²SCAN", "program": "dft", "energy_above_hull_meV_per_atom": 56, "magnetic_order": "ferromagnetic"}, "notes_on_the_results": {"notes": ["The plasma frequency is 3.66 eV in the ab plane and 2.62 along c, with a root mean square of 3.35.", "The resistivity times λ is 15.5 × 10⁻¹⁶ Ω m² in the ab plane and 29.6 along c, with a harmonic mean of 18.4.", "The mean plasma frequency is 2.77 eV for the majority spin and 1.89 eV for the minority spin, which add in squares. In these sums the two spins have 0.32 and 0.32 states per eV and atom, with root-mean-square velocities of 4.58 and 3.12 × 10⁵ m/s. With one relaxation time, the current's spin polarisation is 37%, in favour of the majority spin.", "The remaining notes are on the crystal's structure and ground state.", "Another structure of this formula, one built by analogy with a form of YTiGe, in space group P4/nmm, lies 22 meV per atom below the crystal."]}, "run_times": {"this_property": ["r²SCAN single point with band energies, 3 runs (6 atoms, 784 k-points, spin-polarised): from 15 s (bands at 320 k-points) to 22 s (bands at 60 k-points) on 16 vCPUs, summing to 57 s.", "BoltzTraP2, band interpolation and Boltzmann transport, 2 runs (6 atoms, 10 bands): 5 s (60 irreducible k-points) and 5 s (161 irreducible k-points) on 4 vCPUs (Intel Xeon).", "Together these used 16 vCPU-minutes."]}}